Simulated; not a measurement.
{"formula": "Gd4Zr3O12", "space_group": "P-1", "property": "altermagnetism and spin splitting", "method": {"name": "r²SCAN", "program": "dft", "known_error": "Its classing of a given order agreed with a second analysis for all 137 antiferromagnets in our tests, so it is as sure as the calculated order and structure."}, "notes": ["These values belong to the calculated collinear order, which may well not be the real one, and another order would have others.", "The remaining notes are on the crystal's structure and ground state.", "The gap in r²SCAN is typically 20 to 30% too narrow, by our tests.", "r²SCAN can choose the wrong magnetic order, or give one to a crystal that really has none."], "caution": "The crystal's structure or ground state is in some doubt; see the notes after the results.", "structure": {"cell": {"a": 6.422, "b": 6.518, "c": 12.87, "alpha": 99.2, "beta": 99.13, "gamma": 99.34}, "sites": [["Gd", "2i", 0.1152, 0.1327, 0.4005], ["Gd", "2i", 0.1917, 0.3887, 0.6819], ["Gd", "2i", 0.206, 0.3897, 0.1811], ["Gd", "2i", 0.3567, 0.6973, 0.9489], ["Zr", "2i", 0.1075, 0.1424, 0.9049], ["Zr", "2i", 0.3524, 0.6711, 0.448], ["Zr", "2i", 0.4901, 0.9928, 0.7464], ["O", "2i", 0.0612, 0.8344, 0.9618], ["O", "2i", 0.0684, 0.4113, 0.8431], ["O", "2i", 0.0926, 0.8176, 0.462], ["O", "2i", 0.0965, 0.4367, 0.3434], ["O", "2i", 0.1804, 0.0554, 0.7185], ["O", "2i", 0.187, 0.0316, 0.2046], ["O", "2i", 0.313, 0.3994, 0.0261], ["O", "2i", 0.3297, 0.4224, 0.5325], ["O", "2i", 0.4194, 0.0733, 0.9043], ["O", "2i", 0.4289, 0.7017, 0.2962], ["O", "2i", 0.4284, 0.685, 0.7788], ["O", "2i", 0.479, 0.1168, 0.41]], "relaxed_in": "r²SCAN", "starting_structure": "a guess, made by putting other elements into another crystal's structure, and relaxing or resizing it with learned potentials"}, "values": {"is_altermagnet": false, "largest_spin_moment_within_a_sphere_μB": 6.84}, "ground_state": {"method": "r²SCAN", "program": "dft", "energy_above_hull_meV_per_atom": 11, "magnetic_order": "antiferromagnetic", "kind_of_order_is_decided_in_this_method": false}, "notes_on_the_results": {"notes": ["In the calculated order, spins are opposed in all of the Gd1–Gd2 pairs at 3.55 Å and in all of the Gd3–Gd4 pairs at 3.56 Å. An element's sites are numbered as they come in the structure. The real crystal's pattern can be another.", "It isn't an altermagnet, since an inversion takes one spin's atoms to the other's, which makes the two spins' bands the same at every k-point. None of the orders that were searched is one.", "The remaining notes are on the crystal's structure and ground state.", "The crystal lies 11 meV per atom above another structure of this formula, one built by analogy with a form of Y₄Zr₃O₁₂, in space group P-1 too but with its atoms arranged differently.", "The magnetic order is undecided, since the lowest states are too close to rank with confidence."]}}